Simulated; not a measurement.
{"series": "Adsorption of the fluorocarbons on hydroxylated monoclinic ZrO₂(-111), with 4.5 bridging OH per nm²", "what_changes": "the carbon frame", "about": "These values are gathered from the members' own records, and the series may have further members that aren't given here. A pair of members is compared in the methods that have both. The methods disagree on it if two put it in opposite orders, each by more than any stated margin, and it's otherwise too close to tell if one is within that margin. Signs are counted likewise. A percentage is null where the mean size is within the margin. Agreement between methods doesn't show that they're right.", "quantities": [{"quantity": "adsorption energy, in eV", "methods_and_checks": ["Plane-wave PAW DFT, with one adsorbate in a periodic slab's cell. A learned potential proposed the poses, r²SCAN+rVV10 relaxed the best, and the other functionals took its lowest structure, which they relaxed again on metals and left as it was elsewhere, so another form may be lower in them. Each value is for the lowest structure found in which the adsorbate stays whole, counted from the clean slab and the free adsorbate, and is negative for binding. A member that reacted in every start, or in effect in its lowest structure, is missing. Reactions weren't searched for and no barrier was calculated, so a member with no remark on a lower product may be only metastable too. Members can also differ in their cell, as each one's coverage shows, and unlike surfaces in their slab's thickness and in how fully they're ended."], "members": [{"member": "CF4", "note": "0.8 per nm²; F bonded to the surface's Zr at 2.68 Å; its class is unchecked against measurements", "r²SCAN+rVV10": -0.38, "rev-vdW-DF2": -0.24, "RPBE-D3": -0.15, "HSE06-D3": -0.27, "ωB97M-V": -0.37}, {"member": "C4F6", "note": "0.8 per nm²; C bonded to the surface's Zr at 2.42 Å, hydrogen-bonded; its class is unchecked against measurements", "r²SCAN+rVV10": -1.37, "rev-vdW-DF2": -0.96, "RPBE-D3": -0.55, "HSE06-D3": -1.27, "ωB97M-V": -1.47}, {"member": "C4F8", "note": "0.8 per nm²; F bonded to the surface's Zr at 2.64 Å; its class is unchecked against measurements", "r²SCAN+rVV10": -0.63, "rev-vdW-DF2": -0.42, "RPBE-D3": -0.28, "HSE06-D3": -0.49, "ωB97M-V": -0.64}], "agreement": {"margin": 0.05, "all methods": {"on_each_member's_sign": {"agree": 3, "disagree": 0}, "on_each_pair's_order": {"agree": 3, "disagree": 0}}, "rev-vdW-DF2 against r²SCAN+rVV10": {"on_each_member's_sign": {"agree": 3, "disagree": 0}, "on_each_pair's_order": {"agree": 3, "disagree": 0}, "mean_difference": 0.253, "mean_absolute_difference_as_percent_of_the_mean_size": 31.9, "mean_absolute_difference_in_changes_between_members_as_percent_of_their_mean_size": 27.3}, "RPBE-D3 against r²SCAN+rVV10": {"on_each_member's_sign": {"agree": 3, "disagree": 0}, "on_each_pair's_order": {"agree": 3, "disagree": 0}, "mean_difference": 0.467, "mean_absolute_difference_as_percent_of_the_mean_size": 58.8, "mean_absolute_difference_in_changes_between_members_as_percent_of_their_mean_size": 59.6}, "HSE06-D3 against r²SCAN+rVV10": {"on_each_member's_sign": {"agree": 3, "disagree": 0}, "on_each_pair's_order": {"agree": 3, "disagree": 0}, "mean_difference": 0.117, "mean_absolute_difference_as_percent_of_the_mean_size": 14.7, "mean_absolute_difference_in_changes_between_members_as_percent_of_their_mean_size": 4.0}, "ωB97M-V against r²SCAN+rVV10": {"on_each_member's_sign": {"agree": 3, "disagree": 0}, "on_each_pair's_order": {"agree": 3, "disagree": 0}, "mean_difference": -0.0333, "mean_absolute_difference_as_percent_of_the_mean_size": 5.0, "mean_absolute_difference_in_changes_between_members_as_percent_of_their_mean_size": 11.1}}}]}